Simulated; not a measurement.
{"formula": "Y5AlGe5", "space_group": "Cmcm", "property": "orbital make-up of the electronic states", "method": {"name": "r²SCAN, with Löwdin's projections of the states", "program": "our DFT code", "known_error": "In our tests on 61 crystals, our DFT code and VASP agreed within 0.05 eV on a centre and 1 point on a share nine times in ten, but another choice of orbitals often changes a share by 10 to 60% of itself, and typically moves a centre by 0.1 eV, or by 0.3 for an early metal's d and 0.7 for a metal's p."}, "notes": ["Our DFT code projects the states on free atoms' orbitals, made orthogonal by Löwdin's method, and our own script averages over energy, so counts and shares are approximate.", "A shell's centre is the mean energy of the middle 80% of its filled states, over all its element's atoms, and its marks are the means around their 10% and 90% points. Its count includes its share of the bonds, so a formally empty shell has one too.", "Energies are from the Fermi level, and states are counted down to −17 eV. A shell may have gaps between its marks, so its centre is a mean and needn't be a level. Weight in a distant band can pull a mark far out, and the centre too.", "Densities of states are of both spins, and are converged to about 5%, except beside narrow peaks and in dips. Those at the Fermi level are averaged over about 0.1 eV, so beside a steep edge they take in its tail.", "The rest of the states lies in shells that aren't named, such as most elements' outer s, or in no orbital, as between the atoms. Most metals' empty p shells aren't projected on, so their neighbours' counts and shares take in part of that weight.", "The d shell of Y is wide enough to take in part of the neighbours' states, so its weight in the filled states and at the Fermi level can be too high."], "structure": {"cell": {"a": 4.191, "b": 10.663, "c": 21.749}, "sites": [["Y", "4c", 0, 0.2975, 0.25], ["Y", "8f", 0, 0.019, 0.1563], ["Y", "8f", 0, 0.3012, 0.064], ["Al", "4a", 0, 0, 0], ["Ge", "4c", 0, 0.5726, 0.25], ["Ge", "8f", 0, 0.2564, 0.6588], ["Ge", "8f", 0, 0.4089, 0.5639]], "relaxed_in": "r²SCAN", "starting_structure": "a guess, made by putting other elements into another crystal's structure, and relaxing or resizing it with learned potentials"}, "values": {"filled_shells": {"Y 4d": {"electrons_per_atom": 2.1, "centre_eV": -2.08, "lower_mark_eV": -7.3, "upper_mark_eV": -0.3}, "Al 3p": {"electrons_per_atom": 2.1, "centre_eV": -3.38, "lower_mark_eV": -9.2, "upper_mark_eV": -0.9}, "Ge 4s": {"electrons_per_atom": 1.3, "centre_eV": -8.78, "lower_mark_eV": -10.6, "upper_mark_eV": -5.0}, "Ge 4p": {"electrons_per_atom": 3.0, "centre_eV": -2.77, "lower_mark_eV": -6.0, "upper_mark_eV": -1.1}}, "states_at_the_fermi_level_per_eV_per_atom": 0.45, "mean_states_per_eV_per_atom_in_ranges_from_the_fermi_level": {"−1.5 to 0 eV": 0.47, "−0.3 to 0 eV": 0.5, "0 to 0.3 eV": 0.39, "0 to 1.5 eV": 0.39}, "shares_at_the_fermi_level_percent": {"Y 4d": 67, "Ge 4p": 22, "Al 3p": 2, "Ge 4s": 2, "the rest": 7}, "states_at_the_fermi_level_per_eV_per_atom_of_its_element": {"Y 4d": 0.66, "Al 3p": 0.12, "Ge 4s": 0.017, "Ge 4p": 0.22}}, "ground_state": {"method": "r²SCAN", "program": "our DFT code", "energy_above_hull_meV_per_atom": 5, "magnetic_order": "none"}, "notes_on_the_results": {"notes": ["Within 1.5 eV of the Fermi level the density of states, per eV and atom and averaged over about 0.1 eV, is highest (0.70) at −0.35 eV. It stays above half of that from −0.72 to +0.18 eV. Within 1.5 eV of the Fermi level it is lowest (0.25) at +1.05 eV."]}, "run_times": {"this_property": ["Our DFT code, r²SCAN single point with density of states (22 atoms, 243 k-points, 867-point k-mesh for the density of states): 98 s on 16 vCPUs (AMD EPYC)."]}}